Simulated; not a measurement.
{"formula": "LaRhSi2", "space_group": "P2_1/m", "property": "plasma frequency and Fermi velocity", "method": {"name": "r²SCAN", "program": "The DFT code and BoltzTraP2 26.3.1", "known_error": "In our tests on 28 metals, its plasma frequencies missed the measured ones by 13% in the median and were mostly too high, most of all in the magnets Fe and FeSn, at 1.7 and 2.6 times the measured."}, "notes": ["BoltzTraP2 interpolated the bands from 2720 irreducible k-points. The sums over the Fermi surface are at 300 K, without spin–orbit coupling. The plasma frequency is Drude's, unscreened. All electrons are taken to have one mean free path λ, which isn't calculated. Correlations that make electrons heavier are left out."], "caution": "The crystal's structure or ground state is in some doubt; see the notes after the results.", "values": {"plasma_frequency_eV": 2.69, "rms_fermi_velocity_1e5_m_per_s": 2.79, "resistivity_times_mean_free_path_1e-16_ohm_m2": 22.0, "lowest_plasma_frequency_eV": 2.31, "highest_plasma_frequency_eV": 2.97, "resistivity_times_mean_free_path_along_best_axis_1e-16_ohm_m2": 19.5, "resistivity_times_mean_free_path_along_worst_axis_1e-16_ohm_m2": 28.2}, "structure": {"cell": {"a": 4.518, "b": 4.131, "c": 8.378, "beta": 101.63}, "sites": [["La", "2e", 0.0819, 0.25, 0.1965], ["Rh", "2e", 0.376, 0.25, 0.6124], ["Si", "2e", 0.4645, 0.25, 0.9125], ["Si", "2e", 0.8303, 0.25, 0.5122]], "relaxed_in": "r²SCAN", "starting_structure": "a guess, made by putting other elements into another crystal's structure, and relaxing or resizing it with learned potentials"}, "ground_state": {"method": "r²SCAN", "program": "dft", "energy_above_hull_meV_per_atom": 18, "magnetic_order": "none"}, "notes_on_the_results": {"notes": ["The plasma frequency is 2.97 eV along b, 2.75 at 2° from a and 2.31 at 2° from the normal to the ab plane, with a root mean square of 2.69. On their own k-mesh, these sums have 0.68 states per eV and atom at the Fermi level.", "The resistivity times λ is 19.5 × 10⁻¹⁶ Ω m² at 4° from a, 20.0 along b and 28.2 at 4° from the normal to the ab plane, with a harmonic mean of 22.0.", "The remaining notes are on the crystal's structure and ground state.", "Another structure of this formula, one built by analogy with a form of PrRhSi₂, in space group Cmcm, lies 13 meV per atom below the crystal."]}, "run_times": {"this_property": ["r²SCAN single point with band energies, 8 runs (8 atoms, 320 k-points): from 10 s (bands at 144 k-points) to 22 s (bands at 1,360 k-points) on 16 vCPUs (AMD EPYC), summing to 2.0 min.", "BoltzTraP2, band interpolation and Boltzmann transport, 4 runs (8 atoms, 4 bands): from 3 s (144 irreducible k-points) to 41 s (2,720 irreducible k-points) on 4 vCPUs (AMD EPYC), summing to 53 s.", "Together these used 36 vCPU-minutes."]}}